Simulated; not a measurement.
{"formula": "Ca2Ru7O18", "space_group": "P-1", "property": "infrared spectrum", "method": {"name": "PBEsol+U (U = 3.5 eV on Ru), from the harmonic vibrations at Γ and the Born charges", "program": "dft", "known_error": "In our tests of r²SCAN on 200 measured infrared and Raman lines of 41 crystals, half of the frequencies were within 1.6% and nine in ten within 7%, soft ones worst, but no intensity was compared with a measurement; none of those tests was on a magnet or was in PBEsol+U."}, "notes": ["By symmetry, the optical modes are 39Ag, seen in Raman spectra alone; and 39Au, seen in infrared spectra alone.", "Only a few kinds of bond are examined in naming a mode's motion, so it may also stretch others.", "The lines are at their harmonic, transverse frequencies. Stability away from Γ wasn't calculated. Intensities are areas, averaged over directions and for a mole of the formula as it's written. A relative one has the largest as 100, and is null where symmetry forbids the line. Only the main shares of the kinetic energy are given.", "The remaining notes are on the crystal's structure and ground state.", "r²SCAN can choose the wrong magnetic order, or give one to a crystal that really has none."], "caution": "The crystal's structure or ground state is in some doubt; see the notes after the results.", "structure": {"cell": {"a": 6.553, "b": 6.988, "c": 7.615, "alpha": 92.17, "beta": 95.2, "gamma": 116.11}, "sites": [["Ca", "2i", 0.3226, 0.6753, 0.0679], ["Ru", "1a", 0, 0, 0], ["Ru", "2i", 0.1629, 0.3786, 0.6946], ["Ru", "2i", 0.2111, 0.8834, 0.689], ["Ru", "2i", 0.3837, 0.2826, 0.381], ["O", "2i", 0.0472, 0.2706, 0.9132], ["O", "2i", 0.0884, 0.1298, 0.2467], ["O", "2i", 0.0963, 0.7589, 0.4584], ["O", "2i", 0.1087, 0.6101, 0.7875], ["O", "2i", 0.2742, 0.1658, 0.6024], ["O", "2i", 0.2982, 0.0256, 0.9271], ["O", "2i", 0.319, 0.5164, 0.4814], ["O", "2i", 0.4841, 0.5402, 0.8131], ["O", "2i", 0.4889, 0.0822, 0.3194]], "relaxed_in": "r²SCAN", "starting_structure": "a guess, made by putting other elements into another crystal's structure, and relaxing or resizing it with learned potentials"}, "values": {"infrared_active_lines": 39, "strongest_line_cm-1": 636, "its_intensity_km_per_mol": 4794, "total_intensity_km_per_mol": 33458, "highest_polar_longitudinal_frequency_cm-1": 779, "lines": [{"frequency_cm-1": 73, "symmetry": "Au", "relative_intensity": 12, "raman_active": false, "kinetic_energy": "Ca 89%"}, {"frequency_cm-1": 76, "symmetry": "Ag", "relative_intensity": null, "raman_active": true, "kinetic_energy": "Ca 90%"}, {"frequency_cm-1": 86, "symmetry": "Au", "relative_intensity": 7, "raman_active": false, "kinetic_energy": "Ca 88%"}, {"frequency_cm-1": 103, "symmetry": "Ag", "relative_intensity": null, "raman_active": true, "kinetic_energy": "Ca 87%"}, {"frequency_cm-1": 123, "symmetry": "Ag", "relative_intensity": null, "raman_active": true, "kinetic_energy": "Ru 57%, O 33%"}, {"frequency_cm-1": 130, "symmetry": "Au", "relative_intensity": 10, "raman_active": false, "kinetic_energy": "Ca 40%, Ru 33%, O 27%"}, {"frequency_cm-1": 137, "symmetry": "Ag", "relative_intensity": null, "raman_active": true, "kinetic_energy": "Ru 70%, O 23%"}, {"frequency_cm-1": 148, "symmetry": "Ag", "relative_intensity": null, "raman_active": true, "kinetic_energy": "Ca 51%, Ru 28%, O 21%"}, {"frequency_cm-1": 156, "symmetry": "Ag", "relative_intensity": null, "raman_active": true, "kinetic_energy": "Ru 62%, O 26%"}, {"frequency_cm-1": 157, "symmetry": "Au", "relative_intensity": 2, "raman_active": false, "kinetic_energy": "Ru 68%, O 30%"}, {"frequency_cm-1": 163, "symmetry": "Au", "relative_intensity": 3, "raman_active": false, "kinetic_energy": "Ru 70%, Ca 16%"}, {"frequency_cm-1": 171, "symmetry": "Ag", "relative_intensity": null, "raman_active": true, "kinetic_energy": "Ru 61%, O 36%"}, {"frequency_cm-1": 173, "symmetry": "Au", "relative_intensity": 4, "raman_active": false, "kinetic_energy": "Ru 60%, O 35%"}, {"frequency_cm-1": 191, "symmetry": "Ag", "relative_intensity": null, "raman_active": true, "kinetic_energy": "Ru 68%, O 26%"}, {"frequency_cm-1": 196, "symmetry": "Au", "relative_intensity": 2, "raman_active": false, "kinetic_energy": "Ru 73%, O 17%"}, {"frequency_cm-1": 199, "symmetry": "Ag", "relative_intensity": null, "raman_active": true, "kinetic_energy": "Ru 47%, O 44%"}, {"frequency_cm-1": 215, "symmetry": "Ag", "relative_intensity": null, "raman_active": true, "kinetic_energy": "Ru 52%, O 46%"}, {"frequency_cm-1": 215, "symmetry": "Au", "relative_intensity": 3, "raman_active": false, "kinetic_energy": "Ru 58%, O 40%"}, {"frequency_cm-1": 222, "symmetry": "Ag", "relative_intensity": null, "raman_active": true, "kinetic_energy": "O 66%, Ru 32%"}, {"frequency_cm-1": 231, "symmetry": "Au", "relative_intensity": 0, "raman_active": false, "kinetic_energy": "Ru 48%, O 46%"}, {"frequency_cm-1": 233, "symmetry": "Au", "relative_intensity": 4, "raman_active": false, "kinetic_energy": "O 53%, Ru 42%"}, {"frequency_cm-1": 243, "symmetry": "Ag", "relative_intensity": null, "raman_active": true, "kinetic_energy": "O 64%, Ru 31%"}, {"frequency_cm-1": 247, "symmetry": "Ag", "relative_intensity": null, "raman_active": true, "kinetic_energy": "O 51%, Ru 48%"}, {"frequency_cm-1": 248, "symmetry": "Au", "relative_intensity": 2, "raman_active": false, "kinetic_energy": "Ru 70%, O 30%"}, {"frequency_cm-1": 276, "symmetry": "Au", "relative_intensity": 2, "raman_active": false, "kinetic_energy": "O 67%, Ru 33%"}, {"frequency_cm-1": 285, "symmetry": "Ag", "relative_intensity": null, "raman_active": true, "kinetic_energy": "O 60%, Ru 35%"}, {"frequency_cm-1": 287, "symmetry": "Au", "relative_intensity": 4, "raman_active": false, "kinetic_energy": "O 56%, Ru 41%"}, {"frequency_cm-1": 291, "symmetry": "Ag", "relative_intensity": null, "raman_active": true, "kinetic_energy": "O 52%, Ru 48%"}, {"frequency_cm-1": 297, "symmetry": "Au", "relative_intensity": 1, "raman_active": false, "kinetic_energy": "O 83%, Ru 16%"}, {"frequency_cm-1": 305, "symmetry": "Au", "relative_intensity": 5, "raman_active": false, "kinetic_energy": "O 52%, Ru 48%"}, {"frequency_cm-1": 308, "symmetry": "Au", "relative_intensity": 3, "raman_active": false, "kinetic_energy": "O 60%, Ru 35%"}, {"frequency_cm-1": 309, "symmetry": "Ag", "relative_intensity": null, "raman_active": true, "kinetic_energy": "O 76%, Ru 22%"}, {"frequency_cm-1": 319, "symmetry": "Ag", "relative_intensity": null, "raman_active": true, "kinetic_energy": "O 94%"}, {"frequency_cm-1": 333, "symmetry": "Au", "relative_intensity": 5, "raman_active": false, "kinetic_energy": "O 87%"}, {"frequency_cm-1": 357, "symmetry": "Au", "relative_intensity": 12, "raman_active": false, "kinetic_energy": "O 67%, Ru 31%"}, {"frequency_cm-1": 371, "symmetry": "Ag", "relative_intensity": null, "raman_active": true, "kinetic_energy": "O 67%, Ru 32%"}, {"frequency_cm-1": 371, "symmetry": "Au", "relative_intensity": 7, "raman_active": false, "kinetic_energy": "O 84%, Ru 16%"}, {"frequency_cm-1": 380, "symmetry": "Ag", "relative_intensity": null, "raman_active": true, "kinetic_energy": "O 91%"}, {"frequency_cm-1": 387, "symmetry": "Ag", "relative_intensity": null, "raman_active": true, "kinetic_energy": "O 86%"}, {"frequency_cm-1": 389, "symmetry": "Au", "relative_intensity": 30, "raman_active": false, "kinetic_energy": "O 81%, Ru 19%"}, {"frequency_cm-1": 397, "symmetry": "Ag", "relative_intensity": null, "raman_active": true, "kinetic_energy": "O 71%, Ru 29%"}, {"frequency_cm-1": 406, "symmetry": "Au", "relative_intensity": 10, "raman_active": false, "kinetic_energy": "O 69%, Ru 31%"}, {"frequency_cm-1": 416, "symmetry": "Ag", "relative_intensity": null, "raman_active": true, "kinetic_energy": "O 87%"}, {"frequency_cm-1": 430, "symmetry": "Ag", "relative_intensity": null, "raman_active": true, "kinetic_energy": "O 82%, Ru 17%"}, {"frequency_cm-1": 439, "symmetry": "Au", "relative_intensity": 8, "raman_active": false, "kinetic_energy": "O 84%, Ru 15%"}, {"frequency_cm-1": 441, "symmetry": "Au", "relative_intensity": 21, "raman_active": false, "kinetic_energy": "O 84%, Ru 16%"}, {"frequency_cm-1": 459, "symmetry": "Ag", "relative_intensity": null, "raman_active": true, "kinetic_energy": "O 88%", "motion": "stretches Ru–O"}, {"frequency_cm-1": 471, "symmetry": "Au", "relative_intensity": 15, "raman_active": false, "kinetic_energy": "O 91%", "motion": "stretches Ru–O"}, {"frequency_cm-1": 480, "symmetry": "Au", "relative_intensity": 7, "raman_active": false, "kinetic_energy": "O 85%, Ru 15%", "motion": "stretches Ru–O"}, {"frequency_cm-1": 485, "symmetry": "Ag", "relative_intensity": null, "raman_active": true, "kinetic_energy": "O 88%", "motion": "stretches Ru–O"}, {"frequency_cm-1": 486, "symmetry": "Au", "relative_intensity": 43, "raman_active": false, "kinetic_energy": "O 88%", "motion": "stretches Ru–O"}, {"frequency_cm-1": 489, "symmetry": "Ag", "relative_intensity": null, "raman_active": true, "kinetic_energy": "O 91%", "motion": "stretches Ru–O"}, {"frequency_cm-1": 498, "symmetry": "Au", "relative_intensity": 21, "raman_active": false, "kinetic_energy": "O 85%", "motion": "stretches Ru–O"}, {"frequency_cm-1": 504, "symmetry": "Au", "relative_intensity": 25, "raman_active": false, "kinetic_energy": "O 78%, Ru 22%", "motion": "stretches Ru–O"}, {"frequency_cm-1": 511, "symmetry": "Ag", "relative_intensity": null, "raman_active": true, "kinetic_energy": "O 94%", "motion": "stretches Ru–O"}, {"frequency_cm-1": 513, "symmetry": "Au", "relative_intensity": 59, "raman_active": false, "kinetic_energy": "O 87%", "motion": "stretches Ru–O"}, {"frequency_cm-1": 521, "symmetry": "Ag", "relative_intensity": null, "raman_active": true, "kinetic_energy": "O 94%", "motion": "stretches Ru–O"}, {"frequency_cm-1": 523, "symmetry": "Au", "relative_intensity": 45, "raman_active": false, "kinetic_energy": "O 91%", "motion": "stretches Ru–O"}, {"frequency_cm-1": 526, "symmetry": "Au", "relative_intensity": 10, "raman_active": false, "kinetic_energy": "O 92%", "motion": "stretches Ru–O"}, {"frequency_cm-1": 535, "symmetry": "Ag", "relative_intensity": null, "raman_active": true, "kinetic_energy": "O 88%", "motion": "stretches Ru–O"}, {"frequency_cm-1": 539, "symmetry": "Ag", "relative_intensity": null, "raman_active": true, "kinetic_energy": "O 95%", "motion": "stretches Ru–O"}, {"frequency_cm-1": 549, "symmetry": "Au", "relative_intensity": 21, "raman_active": false, "kinetic_energy": "O 89%", "motion": "stretches Ru–O"}, {"frequency_cm-1": 563, "symmetry": "Ag", "relative_intensity": null, "raman_active": true, "kinetic_energy": "O 92%", "motion": "stretches Ru–O"}, {"frequency_cm-1": 567, "symmetry": "Au", "relative_intensity": 71, "raman_active": false, "kinetic_energy": "O 89%", "motion": "stretches Ru–O"}, {"frequency_cm-1": 571, "symmetry": "Ag", "relative_intensity": null, "raman_active": true, "kinetic_energy": "O 93%", "motion": "stretches Ru–O"}, {"frequency_cm-1": 593, "symmetry": "Ag", "relative_intensity": null, "raman_active": true, "kinetic_energy": "O 87%", "motion": "stretches Ru–O"}, {"frequency_cm-1": 636, "symmetry": "Au", "relative_intensity": 100, "raman_active": false, "kinetic_energy": "O 92%", "motion": "stretches Ru–O"}, {"frequency_cm-1": 642, "symmetry": "Ag", "relative_intensity": null, "raman_active": true, "kinetic_energy": "O 93%", "motion": "stretches Ru–O"}, {"frequency_cm-1": 648, "symmetry": "Au", "relative_intensity": 4, "raman_active": false, "kinetic_energy": "O 95%", "motion": "stretches Ru–O"}, {"frequency_cm-1": 661, "symmetry": "Ag", "relative_intensity": null, "raman_active": true, "kinetic_energy": "O 96%", "motion": "stretches Ru–O"}, {"frequency_cm-1": 664, "symmetry": "Au", "relative_intensity": 77, "raman_active": false, "kinetic_energy": "O 93%", "motion": "stretches Ru–O"}, {"frequency_cm-1": 671, "symmetry": "Ag", "relative_intensity": null, "raman_active": true, "kinetic_energy": "O 97%", "motion": "stretches Ru–O"}, {"frequency_cm-1": 694, "symmetry": "Au", "relative_intensity": 16, "raman_active": false, "kinetic_energy": "O 98%", "motion": "stretches Ru–O"}, {"frequency_cm-1": 711, "symmetry": "Ag", "relative_intensity": null, "raman_active": true, "kinetic_energy": "O 97%", "motion": "stretches Ru–O"}, {"frequency_cm-1": 731, "symmetry": "Au", "relative_intensity": 17, "raman_active": false, "kinetic_energy": "O 98%", "motion": "stretches Ru–O"}, {"frequency_cm-1": 744, "symmetry": "Ag", "relative_intensity": null, "raman_active": true, "kinetic_energy": "O 96%", "motion": "stretches Ru–O"}, {"frequency_cm-1": 772, "symmetry": "Au", "relative_intensity": 10, "raman_active": false, "kinetic_energy": "O 95%", "motion": "stretches Ru–O"}, {"frequency_cm-1": 774, "symmetry": "Ag", "relative_intensity": null, "raman_active": true, "kinetic_energy": "O 96%", "motion": "stretches Ru–O"}]}, "ground_state": {"method": "r²SCAN", "program": "dft", "energy_above_hull_meV_per_atom": 48, "magnetic_order": "antiferromagnetic"}, "notes_on_the_results": {"notes": ["In r²SCAN the gap is under 0.3 eV, so the crystal was relaxed again in PBEsol+U, with a U of 3.5 eV on Ru. These results are for that crystal, and the structure that is given is the one from which it began. The new cell is 0.6% smaller, and its gap on the k-mesh is 0.63 eV.", "The Born charges, as means over directions and each element's atoms, are 3.16 for Ca, 4.97 for Ru and −2.28 for O. A line's dipole needn't follow from the mean Born charges, since their principal values run from 2.54 to 4.21 for Ca, from 1.39 to 8.81 for Ru and from −5.32 to −0.18 for O.", "The remaining notes are on the crystal's structure and ground state.", "Against the structure on which the magnetic orders were first compared, the lowest one's relaxation strains the crystal by up to 1.5% and shifts atoms by up to 0.12 Å.", "Without a U, the gap in r²SCAN of a compound with moments on an open d shell can be several times too narrow.", "The ground state leaves out spin–orbit coupling, which is strong on Ru, and can change or remove the moments, and with them the order and any gap."]}, "run_times": {"this_property": ["PBEsol+U single point, 4 runs (54 atoms, spin-polarised): from 29 s (18 k-points) to 51 s (96 k-points) on 16 vCPUs, summing to 2.3 min.", "PBEsol+U search for the lowest filling of the orbitals (54 atoms, 8 k-points, spin-polarised, light settings): 51 s on 16 vCPUs (Intel Xeon).", "PBEsol+U relaxation (54 atoms, 36 k-points, spin-polarised, 7 steps): 52 s on 16 vCPUs (AMD EPYC).", "PBEsol+U single point with band energies, 3 runs (54 atoms, 72 k-points, spin-polarised): from 1.8 min (bands at 24 k-points) to 2.3 min (bands at 15 k-points) on 16 vCPUs, summing to 6.1 min.", "PBEsol+U DFPT Γ-point phonons, permittivity and Born charges with their ground state (54 atoms, 72 k-points, further k-points of its own for the field's response, spin-polarised): 45 min on 16 vCPUs (AMD EPYC).", "Together these used 15 vCPU-hours."]}}